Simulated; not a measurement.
{"property": "ideal tensile strength", "host": "Ni2Si", "host_structure": "Co2Si-type", "load": "tension along [1 0 0]", "series": ["Ideal strengths of Co2Si-type Ni2Si", "The ideal strength of Co2Si-type crystals in tension along [1 0 0]"], "definition": "The crystal is stretched along [1 0 0], which is z, with its atoms and the other five stresses relaxed. The x axis is along [0 1 0]. The ideal strength is the first peak of the true stress against the engineering strain, along a path that keeps the cell's periodicity and the symmetry that the load leaves. It is an upper bound for a crystal with no defects, and real ones usually fail far below it.", "method": "r²SCAN, PBEsol and RPBE each relaxed the crystal and followed its own path, in VASP 6.6.1 (a patched build), in a cell of 12 atoms with 768 k-points and Methfessel–Paxton smearing of 0.2 eV. All values are from plane waves to 600 eV and the PAW datasets Ni_sv_GW and Si. Stresses were corrected for the basis's Pulay stress. An optimiser of ours relaxed whatever the load's symmetry leaves free, until what was left should change the stress by about 1% or 0.02 GPa, though a point, even the peak, can be some 6% high where the crystal is about to give way. The highest point was then nudged, within that symmetry, and relaxed again more tightly. A fall of under 2% or 0.12 GPa isn't counted as a peak. The peak is the highest calculated point, so its strain can be off by half a step, and its stress can be about 2% low. The runs had no spin, and at the highest stress a start from parallel moments found no lower state. r²SCAN's path was tested near its highest stress, and further back if it was unstable there. The test took the phonons by finite displacements (Phonopy), at the 2 wavevectors of a supercell of 24 atoms with 216 k-points, and long waves in every direction from the elastic constants under that stress. It misses instabilities at other wavevectors, and any that has healed by that strain. Wavevectors are in the conventional cell's reciprocal vectors. There is no spin–orbit coupling, zero-point motion or temperature.", "known_errors": "On the cases calculated so far, the main method missed its check against published measurements, most of them taken from abstracts or at second hand: the limit in tension should be at least the strength of the best whiskers, nanowires and sheets, and was 2.4 times that at the median of 31 axes. But it was over 10% below in 5, mostly fcc metals along [1 1 0], whose measurements are themselves doubtful. Over all, the order was right in 84% of the pairs whose measurements differ by over 30%. In a sample of cases, a finer k-mesh with less smearing moved most peaks by under 1%, but several metals' by up to 7%. Where a curve pauses, the mesh can also decide whether that pause counts as the first peak, and so change the value severalfold. Single points in a second code, our DFT code, on the same structures gave most peak stresses within 2%, and all over 1 GPa within 6%. A metal's first slope is less certain than its peak. ", "peak_stress_GPa": {"r2SCAN": 4.74, "PBEsol": 5.95, "RPBE": 3.15}, "agreement": "The methods span 2.8 GPa, or 61% of their mean size.", "strain_at_the_peak_percent": {"r2SCAN": 6.6, "PBEsol": 7.5, "RPBE": 6.2}, "how_the_path_ends": {"r2SCAN, PBEsol and RPBE": "The stress passes through a smooth peak."}, "earlier_instability": "In r²SCAN no tested phonon or long wave is clearly unstable at a strain of 6.2%, where the stress is 98% of its highest.", "peak_stress_over_modulus_under_this_load_r2SCAN": 0.032, "unstrained_crystal": {"space_group": "Pnma (62)", "conventional_cell_to_which_the_indices_refer": {"r2SCAN": {"a_ang": 4.934, "b_ang": 3.696, "c_ang": 7.003}, "PBEsol": {"a_ang": 4.92, "b_ang": 3.702, "c_ang": 7.01}, "RPBE": {"a_ang": 5.073, "b_ang": 3.756, "c_ang": 7.118}}, "modulus_under_this_load_from_the_elastic_constants_r2SCAN_GPa": 147, "the_same_from_a_parabola_through_the_path's_first_three_points_r2SCAN_GPa": 156, "structure_r2SCAN": {"cell_ang": [[0.0, 0.0, 4.934], [3.696, 0.0, 0.0], [0.0, 7.003, 0.0]], "atoms_ang": ["Ni 0.924 4.939 0.211", "Ni 2.772 1.438 2.256", "Ni 2.772 2.064 4.723", "Ni 0.924 5.566 2.679", "Ni 0.924 0.419 0.840", "Ni 2.772 3.920 1.627", "Ni 2.772 6.585 4.094", "Ni 0.924 3.083 3.307", "Si 0.924 0.803 3.504", "Si 2.772 4.305 3.898", "Si 2.772 6.200 1.431", "Si 0.924 2.699 1.037"]}}, "path_r2SCAN": {"columns": ["strain_percent", "stress_GPa", "energy_meV_per_atom", "volume_change_percent", "strain_along_x_percent", "strain_along_y_percent", "the_Ni–Si_bond_that_stretches_most_ang"], "rows": ["0.0 | -0.03 | 0.0 | 0.0 | 0.0 | 0.0 | 2.691", "1.0 | 1.42 | 0.5 | 0.4 | -0.3 | -0.3 | 2.736", "2.5 | 3.13 | 2.8 | 1.0 | -0.8 | -0.7 | 2.81", "3.8 | 3.92 | 5.7 | 1.5 | -1.2 | -1.0 | 2.878", "4.4 | 4.22 | 7.3 | 1.7 | -1.4 | -1.1 | 2.91", "5.0 | 4.47 | 9.1 | 1.9 | -1.7 | -1.3 | 2.944", "6.2 | 4.66 | 12.6 | 2.3 | -2.1 | -1.6 | 3.011", "6.6 | 4.74 | 13.7 | 2.4 | -2.3 | -1.7 | 3.03", "6.9 | 4.68 | 14.6 | 2.5 | -2.4 | -1.7 | 3.046", "7.2 | 4.57 | 15.5 | 2.6 | -2.5 | -1.8 | 3.065", "7.5 | 4.46 | 16.5 | 2.7 | -2.6 | -1.9 | 3.084", "10.0 | 3.57 | 23.1 | 3.3 | -3.7 | -2.5 | 3.223"]}, "tests_of_stability_r2SCAN": {"columns": ["strain_percent", "lowest_phonon", "stiffness_of_the_softest_long_wave_GPa"], "rows": ["6.2 | 2.46 THz at q = (0.5, 0.5, 0) | 12.4"]}, "path_PBEsol_strain_percent_and_stress_GPa": "0.0 0.07; 1.0 1.61; 2.5 3.47; 5.0 5.39; 6.2 5.81; 6.9 5.93; 7.5 5.95; 8.8 5.82; 10.0 5.52", "path_RPBE_strain_percent_and_stress_GPa": "0.0 0.03; 1.0 0.98; 2.5 2.07; 3.8 2.71; 4.4 2.9; 5.0 3.07; 6.2 3.15; 7.5 3.06; 10.0 2.38", "at_the_highest_stress_r2SCAN": {"space_group": "Pnma (62)", "stresses_xx_yy_zz_yz_xz_xy_GPa_tension_positive": [0.01, 0.0, 4.74, 0.0, 0.0, 0.0], "bonds_in_the_cell_with_their_lengths_unstrained_and_here_ang": ["4 Ni–Si: 2.69 to 3.03", "4 Ni–Ni: 2.55 to 2.74", "4 Ni–Ni: 2.56 to 2.61", "4 Ni–Ni: 2.61 to 2.65", "8 Ni–Si: 2.32 to 2.35", "8 Ni–Ni: 2.54 to 2.57", "8 Ni–Ni: 2.69 to 2.69", "3 more sets", "8 Ni–Si: 2.29 to 2.27", "4 Ni–Ni: 2.63 to 2.60", "4 Ni–Si: 2.29 to 2.24"], "structure": {"cell_ang": [[0.0, 0.0, 5.259], [3.612, 0.0, 0.0], [0.0, 6.887, 0.0]], "atoms_ang": ["Ni 0.903 4.772 0.206", "Ni 2.709 1.329 2.423", "Ni 2.709 2.115 5.053", "Ni 0.903 5.559 2.836", "Ni 0.903 0.414 0.837", "Ni 2.709 3.858 1.792", "Ni 2.709 6.473 4.422", "Ni 0.903 3.030 3.467", "Si 0.903 0.824 3.839", "Si 2.709 4.267 4.049", "Si 2.709 6.063 1.420", "Si 0.903 2.620 1.210"]}}, "run_times": ["r²SCAN relaxation of the crystal, in VASP (12 atoms): 2,844 s on 32 vCPUs (AMD EPYC).", "r²SCAN relaxations along the path, in VASP, 7 runs (12 atoms): 1,237 to 2,914 s each on 32 vCPUs (AMD EPYC, Intel Xeon).", "r²SCAN single point at the peak, and a trial of moments, in VASP (12 atoms): 967 s on 32 vCPUs (Intel Xeon).", "r²SCAN phonons and stiffness of the unstrained crystal, in VASP (24 atoms): 25,681 s on 32 vCPUs (AMD EPYC).", "r²SCAN phonons and stiffness of the strained crystal, in VASP (24 atoms): 25,235 s on 32 vCPUs (AMD EPYC).", "PBEsol relaxation of the crystal, in VASP (12 atoms): 1,533 s on 32 vCPUs (AMD EPYC).", "PBEsol relaxations along the path, in VASP, 3 runs (12 atoms): 553 to 2,308 s each on 32 vCPUs (AMD EPYC, Intel Xeon).", "RPBE relaxation of the crystal, in VASP (12 atoms): 1,267 s on 32 vCPUs (AMD EPYC).", "RPBE relaxations along the path, in VASP, 3 runs (12 atoms): 1,466 to 1,829 s each on 32 vCPUs (AMD EPYC, Intel Xeon)."]}